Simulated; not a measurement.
{"series": "Substitutional In at the 1/2⟨111⟩ screw dislocation in bcc elements", "what_changes": "the host", "about": "These values are gathered from the members' own records, and the series may have further members that aren't given here. A pair of members is compared in the methods that have both. The methods disagree on it if two put it in opposite orders, each by more than any stated margin, and it's otherwise too close to tell if one is within that margin. Signs are counted likewise. A percentage is null where the mean size is within the margin. Agreement between methods doesn't show that they're right.", "quantities": [{"quantity": "the binding energy at the best place found, in eV (positive for attraction)", "methods_and_checks": ["Plane-wave PAW DFT, on periodic arrays of dislocations 1 to 4 nm apart. PBEsol relaxed the structures, or RPBE those of Fe, Co and Ni, and the other methods are single points. This kind of calculation narrowly missed its check against measurements. r²SCAN gave 9 of 13 bindings within a factor of 1.5 (median error 18%), while H in Al, N in Fe, O in Ta and Ag in Al were 36 to 70% too weak. Differences between like cases had 13 of 16 signs right, but a median error of 53%, where 50% was allowed. That covers only the hosts Al, Fe, Ni, Cu, Ag, Ta and W."], "members": [{"member": "Nb", "note": "Its record lists doubts.", "PBEsol": -0.1, "r²SCAN": -0.09, "RPBE": -0.07}, {"member": "Mo", "PBEsol": 0.58, "r²SCAN": 0.62, "RPBE": 0.59}, {"member": "Ta", "PBEsol": 0.04, "r²SCAN": 0.04, "RPBE": 0.06}, {"member": "W", "PBEsol": 0.75, "r²SCAN": 0.8, "RPBE": 0.74}], "agreement": {"margin": 0.03, "all methods": {"on_each_member's_sign": {"agree": 4, "disagree": 0}, "on_each_pair's_order": {"agree": 6, "disagree": 0}}, "r²SCAN against PBEsol": {"on_each_member's_sign": {"agree": 4, "disagree": 0}, "on_each_pair's_order": {"agree": 6, "disagree": 0}, "mean_difference": 0.025, "mean_absolute_difference_as_percent_of_the_mean_size": 6.8, "mean_absolute_difference_in_changes_between_members_as_percent_of_their_mean_size": 5.8}, "RPBE against PBEsol": {"on_each_member's_sign": {"agree": 4, "disagree": 0}, "on_each_pair's_order": {"agree": 6, "disagree": 0}, "mean_difference": 0.0125, "mean_absolute_difference_as_percent_of_the_mean_size": 4.8, "mean_absolute_difference_in_changes_between_members_as_percent_of_their_mean_size": 4.2}}}]}